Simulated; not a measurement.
{"series": "Selective deposition: AlEt₃ [triethylaluminium] on a layer of each inhibitor on bare W(110)", "what_changes": "the inhibitor", "about": "These values are gathered from the members' own records, and the series may have further members that aren't given here. A pair of members is compared in the methods that have both. The methods disagree on it if two put it in opposite orders, each by more than any stated margin, and it's otherwise too close to tell if one is within that margin. Signs are counted likewise. A percentage is null where the mean size is within the margin. Agreement between methods doesn't show that they're right.", "quantities": [{"quantity": "the whole precursor's adsorption energy on the full layer, in eV", "methods_and_checks": ["Plane-wave PAW DFT on slabs in the DFT code. Learned potentials proposed the structures, r²SCAN+rVV10 converged them, and any other method is a single point on those. Energies have no zero-point terms. Each member has the fastest of its searched reactions, by transition-state theory at 250 °C and 10 Pa, so the sort can change along the series. A product can fall back until its by-product leaves, or until a further step uses it up, which is assumed to take a second. An H atom that splits off an arriving molecule on a metal is assumed not to return. The layer is one packing in a small periodic cell, on an ideal slab, and a missing molecule repeats in every cell. A real layer has a range of gaps, and boundaries and dirt, and can spread aside to make room. A co-reactant can also change it, as by hydrolysing a silane's remaining ligands. So these numbers don't say whether a real film grows. No barrier in a layer has been checked against a measurement. Forty cases on layers were searched again, from another seed and with twice the effort. In r²SCAN+rVV10, 76 bound states moved by 0.06 eV on average (5% of the binding), and three were lower by 0.2 to 0.9 eV. 126 reactions' tops moved by 0.15 eV (13% of their mean distance from the gas's level): 12 were lower by 0.2 to 1.3 eV, and 14 higher by 0.2 to 1.0. So the fastest rate at 250 °C moved over a hundredfold on 17 of 75 faces. Both searches share their potentials and their rules for sites, and can miss the same path. These are calculated steps on ideal slabs, and no forecast of whether or where a film grows, even where the methods agree. A rule that we built on such steps called 22 of 50 published cases of selective deposition rightly (44%), where always saying “no selectivity” gets 25."], "members": [{"member": "BuSH [butanethiol]", "r²SCAN+rVV10": -0.52, "rev-vdW-DF2": -0.47, "optB88-vdW": -0.68}, {"member": "aniline", "r²SCAN+rVV10": -1.42, "rev-vdW-DF2": -1.13, "optB88-vdW": -1.38}]}, {"quantity": "the energy of the fastest reaction's top on the full layer, from the reactants, in eV", "methods_and_checks": ["Plane-wave PAW DFT on slabs in the DFT code. Learned potentials proposed the structures, r²SCAN+rVV10 converged them, and any other method is a single point on those. Energies have no zero-point terms. Each member has the fastest of its searched reactions, by transition-state theory at 250 °C and 10 Pa, so the sort can change along the series. A product can fall back until its by-product leaves, or until a further step uses it up, which is assumed to take a second. An H atom that splits off an arriving molecule on a metal is assumed not to return. The layer is one packing in a small periodic cell, on an ideal slab, and a missing molecule repeats in every cell. A real layer has a range of gaps, and boundaries and dirt, and can spread aside to make room. A co-reactant can also change it, as by hydrolysing a silane's remaining ligands. So these numbers don't say whether a real film grows. No barrier in a layer has been checked against a measurement. Forty cases on layers were searched again, from another seed and with twice the effort. In r²SCAN+rVV10, 76 bound states moved by 0.06 eV on average (5% of the binding), and three were lower by 0.2 to 0.9 eV. 126 reactions' tops moved by 0.15 eV (13% of their mean distance from the gas's level): 12 were lower by 0.2 to 1.3 eV, and 14 higher by 0.2 to 1.0. So the fastest rate at 250 °C moved over a hundredfold on 17 of 75 faces. Both searches share their potentials and their rules for sites, and can miss the same path. These are calculated steps on ideal slabs, and no forecast of whether or where a film grows, even where the methods agree. A rule that we built on such steps called 22 of 50 published cases of selective deposition rightly (44%), where always saying “no selectivity” gets 25."], "members": [{"member": "BuSH [butanethiol]", "note": "AlEt₃ → C₆H₁₄Al* + H*, by C–H scission. Its top is a constrained structure, and no saddle.", "r²SCAN+rVV10": 3.16, "rev-vdW-DF2": 3.47, "optB88-vdW": 3.33}, {"member": "aniline", "note": "[C₆H₅N]H* + AlEt₃ → [C₆H₅N]AlEt₂* + C₂H₆, where the inhibitor's group is in square brackets.", "r²SCAN+rVV10": -0.3, "rev-vdW-DF2": -0.05, "optB88-vdW": -0.22}]}, {"quantity": "the whole precursor's adsorption energy on the layer with one molecule missing, in eV", "methods_and_checks": ["Plane-wave PAW DFT on slabs in the DFT code. Learned potentials proposed the structures, r²SCAN+rVV10 converged them, and any other method is a single point on those. Energies have no zero-point terms. Each member has the fastest of its searched reactions, by transition-state theory at 250 °C and 10 Pa, so the sort can change along the series. A product can fall back until its by-product leaves, or until a further step uses it up, which is assumed to take a second. An H atom that splits off an arriving molecule on a metal is assumed not to return. The layer is one packing in a small periodic cell, on an ideal slab, and a missing molecule repeats in every cell. A real layer has a range of gaps, and boundaries and dirt, and can spread aside to make room. A co-reactant can also change it, as by hydrolysing a silane's remaining ligands. So these numbers don't say whether a real film grows. No barrier in a layer has been checked against a measurement. Forty cases on layers were searched again, from another seed and with twice the effort. In r²SCAN+rVV10, 76 bound states moved by 0.06 eV on average (5% of the binding), and three were lower by 0.2 to 0.9 eV. 126 reactions' tops moved by 0.15 eV (13% of their mean distance from the gas's level): 12 were lower by 0.2 to 1.3 eV, and 14 higher by 0.2 to 1.0. So the fastest rate at 250 °C moved over a hundredfold on 17 of 75 faces. Both searches share their potentials and their rules for sites, and can miss the same path. These are calculated steps on ideal slabs, and no forecast of whether or where a film grows, even where the methods agree. A rule that we built on such steps called 22 of 50 published cases of selective deposition rightly (44%), where always saying “no selectivity” gets 25."], "members": [{"member": "BuSH [butanethiol]", "r²SCAN+rVV10": -0.6, "rev-vdW-DF2": -0.51, "optB88-vdW": -0.74}, {"member": "aniline", "r²SCAN+rVV10": -2.11, "rev-vdW-DF2": -1.71, "optB88-vdW": -1.74}]}, {"quantity": "the energy of the fastest reaction's top on the layer with one molecule missing, from the reactants, in eV", "methods_and_checks": ["Plane-wave PAW DFT on slabs in the DFT code. Learned potentials proposed the structures, r²SCAN+rVV10 converged them, and any other method is a single point on those. Energies have no zero-point terms. Each member has the fastest of its searched reactions, by transition-state theory at 250 °C and 10 Pa, so the sort can change along the series. A product can fall back until its by-product leaves, or until a further step uses it up, which is assumed to take a second. An H atom that splits off an arriving molecule on a metal is assumed not to return. The layer is one packing in a small periodic cell, on an ideal slab, and a missing molecule repeats in every cell. A real layer has a range of gaps, and boundaries and dirt, and can spread aside to make room. A co-reactant can also change it, as by hydrolysing a silane's remaining ligands. So these numbers don't say whether a real film grows. No barrier in a layer has been checked against a measurement. Forty cases on layers were searched again, from another seed and with twice the effort. In r²SCAN+rVV10, 76 bound states moved by 0.06 eV on average (5% of the binding), and three were lower by 0.2 to 0.9 eV. 126 reactions' tops moved by 0.15 eV (13% of their mean distance from the gas's level): 12 were lower by 0.2 to 1.3 eV, and 14 higher by 0.2 to 1.0. So the fastest rate at 250 °C moved over a hundredfold on 17 of 75 faces. Both searches share their potentials and their rules for sites, and can miss the same path. These are calculated steps on ideal slabs, and no forecast of whether or where a film grows, even where the methods agree. A rule that we built on such steps called 22 of 50 published cases of selective deposition rightly (44%), where always saying “no selectivity” gets 25."], "members": [{"member": "BuSH [butanethiol]", "note": "AlEt₃ → C₆H₁₄Al* + H*, by C–H scission. Its top is a constrained structure, and no saddle. Somewhere on its path inhibitors have moved across the face, with no barrier calculated for that.", "r²SCAN+rVV10": 0.46, "rev-vdW-DF2": 0.83, "optB88-vdW": 0.71}, {"member": "aniline", "note": "AlEt₃ → AlEt₂* + Et*.", "r²SCAN+rVV10": -1.74, "rev-vdW-DF2": -1.39, "optB88-vdW": -1.4}]}]}